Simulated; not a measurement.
{"series": "Selective deposition: each precursor on a layer of MeSH [methanethiol] on bare W(110)", "what_changes": "the precursor", "about": "These values are gathered from the members' own records, and the series may have further members that aren't given here. A pair of members is compared in the methods that have both. The methods disagree on it if two put it in opposite orders, each by more than any stated margin, and it's otherwise too close to tell if one is within that margin. Signs are counted likewise. A percentage is null where the mean size is within the margin. Agreement between methods doesn't show that they're right.", "quantities": [{"quantity": "the whole precursor's adsorption energy on the full layer, in eV", "methods_and_checks": ["Plane-wave PAW DFT on slabs in the DFT code. Learned potentials proposed the structures, r²SCAN+rVV10 converged them, and any other method is a single point on those. Energies have no zero-point terms. Each member has the fastest of its searched reactions, by transition-state theory at 250 °C and 10 Pa, so the sort can change along the series. A product can fall back until its by-product leaves, or until a further step uses it up, which is assumed to take a second. An H atom that splits off an arriving molecule on a metal is assumed not to return. The layer is one packing in a small periodic cell, on an ideal slab, and a missing molecule repeats in every cell. A real layer has a range of gaps, and boundaries and dirt, and can spread aside to make room. A co-reactant can also change it, as by hydrolysing a silane's remaining ligands. So these numbers don't say whether a real film grows. No barrier in a layer has been checked against a measurement. Forty cases on layers were searched again, from another seed and with twice the effort. In r²SCAN+rVV10, 76 bound states moved by 0.06 eV on average (5% of the binding), and three were lower by 0.2 to 0.9 eV. 126 reactions' tops moved by 0.15 eV (13% of their mean distance from the gas's level): 12 were lower by 0.2 to 1.3 eV, and 14 higher by 0.2 to 1.0. So the fastest rate at 250 °C moved over a hundredfold on 17 of 75 faces. Both searches share their potentials and their rules for sites, and can miss the same path. These are calculated steps on ideal slabs, and no forecast of whether or where a film grows, even where the methods agree. A rule that we built on such steps called 22 of 50 published cases of selective deposition rightly (44%), where always saying “no selectivity” gets 25."], "members": [{"member": "Hf(NMe₂)₄ [tetrakis(dimethylamido)hafnium]", "r²SCAN+rVV10": -0.8, "rev-vdW-DF2": -0.64, "optB88-vdW": -0.94}, {"member": "HfCp(NMe₂)₃ [(cyclopentadienyl)tris(dimethylamido)hafnium]", "r²SCAN+rVV10": -0.75, "rev-vdW-DF2": -0.63, "optB88-vdW": -0.9}, {"member": "Mo(CO)₆ [hexacarbonylmolybdenum]", "r²SCAN+rVV10": -0.44, "rev-vdW-DF2": -0.34, "optB88-vdW": -0.52}, {"member": "MoCl₅ [molybdenum pentachloride]", "note": "It's held by a transfer of charge, with no bond, and so this depends on its coverage.", "r²SCAN+rVV10": -2.47, "rev-vdW-DF2": -1.86, "optB88-vdW": -2.09}]}, {"quantity": "the energy of the fastest reaction's top on the full layer, from the reactants, in eV"}, {"quantity": "the whole precursor's adsorption energy on the layer with one molecule missing, in eV", "methods_and_checks": ["Plane-wave PAW DFT on slabs in the DFT code. Learned potentials proposed the structures, r²SCAN+rVV10 converged them, and any other method is a single point on those. Energies have no zero-point terms. Each member has the fastest of its searched reactions, by transition-state theory at 250 °C and 10 Pa, so the sort can change along the series. A product can fall back until its by-product leaves, or until a further step uses it up, which is assumed to take a second. An H atom that splits off an arriving molecule on a metal is assumed not to return. The layer is one packing in a small periodic cell, on an ideal slab, and a missing molecule repeats in every cell. A real layer has a range of gaps, and boundaries and dirt, and can spread aside to make room. A co-reactant can also change it, as by hydrolysing a silane's remaining ligands. So these numbers don't say whether a real film grows. No barrier in a layer has been checked against a measurement. Forty cases on layers were searched again, from another seed and with twice the effort. In r²SCAN+rVV10, 76 bound states moved by 0.06 eV on average (5% of the binding), and three were lower by 0.2 to 0.9 eV. 126 reactions' tops moved by 0.15 eV (13% of their mean distance from the gas's level): 12 were lower by 0.2 to 1.3 eV, and 14 higher by 0.2 to 1.0. So the fastest rate at 250 °C moved over a hundredfold on 17 of 75 faces. Both searches share their potentials and their rules for sites, and can miss the same path. These are calculated steps on ideal slabs, and no forecast of whether or where a film grows, even where the methods agree. A rule that we built on such steps called 22 of 50 published cases of selective deposition rightly (44%), where always saying “no selectivity” gets 25."], "members": [{"member": "Hf(NMe₂)₄ [tetrakis(dimethylamido)hafnium]", "r²SCAN+rVV10": -0.83, "rev-vdW-DF2": -0.67, "optB88-vdW": -0.97}, {"member": "HfCp(NMe₂)₃ [(cyclopentadienyl)tris(dimethylamido)hafnium]", "r²SCAN+rVV10": -0.73, "rev-vdW-DF2": -0.61, "optB88-vdW": -0.87}, {"member": "Mo(CO)₆ [hexacarbonylmolybdenum]", "r²SCAN+rVV10": -0.46, "rev-vdW-DF2": -0.37, "optB88-vdW": -0.55}, {"member": "MoCl₅ [molybdenum pentachloride]", "note": "It's held by a transfer of charge, with no bond, and so this depends on its coverage.", "r²SCAN+rVV10": -2.66, "rev-vdW-DF2": -2.04, "optB88-vdW": -2.2}]}, {"quantity": "the energy of the fastest reaction's top on the layer with one molecule missing, from the reactants, in eV"}]}